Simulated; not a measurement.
{"formula": "Ti2W3Si4", "space_group": "P2_1/c", "property": "orbital make-up of the electronic states", "method": {"name": "r²SCAN, with Löwdin's projections of the states", "program": "our DFT code", "known_error": "In our tests on 61 crystals, our DFT code and VASP agreed within 0.05 eV on a centre and 1 point on a share nine times in ten, but another choice of orbitals often changes a share by 10 to 60% of itself, and typically moves a centre by 0.1 eV, or by 0.3 for an early metal's d and 0.7 for a metal's p."}, "notes": ["Our DFT code projects the states on free atoms' orbitals, made orthogonal by Löwdin's method, and our own script averages over energy, so counts and shares are approximate.", "A shell's centre is the mean energy of the middle 80% of its filled states, over all its element's atoms, and its marks are the means around their 10% and 90% points. Its count includes its share of the bonds, so a formally empty shell has one too.", "Energies are from the Fermi level, and states are counted down to −17 eV. A shell may have gaps between its marks, so its centre is a mean and needn't be a level. Weight in a distant band can pull a mark far out, and the centre too.", "Densities of states are of both spins, and are converged to about 5%, except beside narrow peaks and in dips. Those at the Fermi level are averaged over about 0.1 eV, so beside a steep edge they take in its tail.", "The rest of the states lies in shells that aren't named, such as most elements' outer s, or in no orbital, as between the atoms. Most metals' empty p shells aren't projected on, so their neighbours' counts and shares take in part of that weight.", "These states are calculated without spin–orbit coupling, which would split W 5d."], "values": {"filled_shells": {"Ti 3d": {"electrons_per_atom": 3.0, "centre_eV": -2.42, "lower_mark_eV": -5.8, "upper_mark_eV": -0.3}, "W 5d": {"electrons_per_atom": 5.3, "centre_eV": -3.47, "lower_mark_eV": -7.2, "upper_mark_eV": -0.8}, "Si 3p": {"electrons_per_atom": 2.9, "centre_eV": -4.65, "lower_mark_eV": -8.0, "upper_mark_eV": -2.4}}, "states_at_the_fermi_level_per_eV_per_atom": 0.58, "mean_states_per_eV_per_atom_in_ranges_from_the_fermi_level": {"−1.5 to 0 eV": 0.37, "−0.3 to 0 eV": 0.51, "0 to 0.3 eV": 0.7, "0 to 1.5 eV": 0.91}, "shares_at_the_fermi_level_percent": {"W 5d": 45, "Ti 3d": 41, "Si 3p": 7, "the rest": 6}, "states_at_the_fermi_level_per_eV_per_atom_of_its_element": {"Ti 3d": 1.07, "W 5d": 0.78, "Si 3p": 0.097}}, "structure": {"cell": {"a": 6.553, "b": 6.652, "c": 6.422, "beta": 109.26}, "sites": [["Ti", "4e", 0.3117, 0.1648, 0.4401], ["W", "2a", 0, 0, 0], ["W", "4e", 0.2544, 0.6696, 0.2519], ["Si", "4e", -0.0126, 0.6322, 0.8677], ["Si", "4e", 0.4198, 0.5353, 0.6457]], "relaxed_in": "r²SCAN", "starting_structure": "a guess, made by putting other elements into a known structure and scaling its cell"}, "ground_state": {"method": "r²SCAN", "program": "our DFT code", "energy_above_hull_meV_per_atom": 75, "magnetic_order": "none"}, "notes_on_the_results": {"notes": ["Within 1.5 eV of the Fermi level the density of states, per eV and atom and averaged over about 0.1 eV, is highest (1.12) at +0.85 eV. Within 1.5 eV of the Fermi level it is lowest (0.13) at −1.05 eV."]}, "run_times": {"this_property": ["Our DFT code, r²SCAN single point with density of states (18 atoms, 6×6×6 k-mesh, 1,210-point k-mesh for the density of states): 66 s on 16 vCPUs (AMD EPYC)."]}}